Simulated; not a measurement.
{"material": "P2/c InNbO₄(110) on Fm-3m PbS(110)", "family": "junctions of semiconductors and insulators", "design": {"substrate": "PbS", "film": "InNbO4", "fit": 1}, "method": "One abrupt interface between two stoichiometric slabs in vacuum, at 0 K, with the film strained to the substrate. Indices are on the axes of each space group's standard setting. Each crystal was relaxed beforehand in r²SCAN+rVV10 in VASP. The learned potential PET-MAD ranked its faces and endings, and with D3 chose the arrangement, and but for magnetic metals and some other magnets set the film's thinning and inner displacements and each slab's far face, which DFT holds as they are. r²SCAN+rVV10 in our DFT code (PAW, 480 eV, dipole correction) relaxed up to 6 Å on each side of the interface, and the same atoms of each slab alone, for up to three pairs of endings. The values are those of the pair with the highest work of separation less the cost of its two cuts, which is the potential's less what the bare slabs gain in DFT. Band edges are those of the unstrained bulk crystals in HSE06, plus any spin–orbit shift, lined up by the atoms' potentials in each slab's middle, and followed to the interface along any field there. The spin–orbit shifts of PbS are HSE06's own, on that build. They're how far the whole zone's edges move, against the mean potential, when the coupling is turned on. The spin–orbit shifts of InNbO₄ are from r²SCAN in VASP.", "check_against_measurements": {"summary": "The valence offsets were compared with published measurements on 103 pairs, whatever face was measured, and the conduction offsets on 40, many of them derived from measured gaps. They were 0.91 and 0.93 eV off (root mean square). Half of the valence offsets were within 0.38 eV, but 19 missed by over 1 eV, and the worst by 3.9 eV. Sorted afterwards, those with a face that is said to be made neutral by a partly filled plane, or with a warning of a field, did no better than predicting no change, and those with a gap of over 6 eV were about 1.2 eV off. The work and the dipole are unchecked. About a fifth of the library was added after this comparison: most of its magnets, ordered alloys and semimetals, every crystal of over 24 atoms, and those with Pr, Nd or a noble gas.", "properties": {"valence offset": {"bar": "missed, with a mean error in a change of 0.92 eV, against a bar of 0.35 and 1.76 for predicting no change", "least_change_taken_as_resolved": "0.95 eV"}, "conduction offset": {"bar": "missed, with a mean error in a change of 0.70 eV, against a bar of 0.35 and 1.42 for predicting no change", "least_change_taken_as_resolved": "0.95 eV"}}}, "known_limit": "Our DFT code often warns that a k-mesh, which is shifted off Γ, lacks the crystal's symmetry. For 107 bulk crystals with that warning, the HSE06 gaps were within 0.1 eV of VASP's. Its effect on the slabs is untested.", "warnings": ["Nothing tests how far the two crystals would react in time, or whether this interface could be grown. Other faces, endings or oxygen contents can give very different values."], "caution": "Some of these results are doubtful; see the notes after them.", "substrate": {"formula": "PbS", "space_group": "Fm-3m", "lattice_lengths_A": [5.944, 5.944, 5.944], "face": "(110)", "cells_in_the_ending": 1, "outer_planes_before_relaxing": "PbS, PbS at 2.1 Å", "on_the_relaxed_bare_face": "each element's outermost atom lies at a depth of 0.0 Å for Pb and 0.1 Å for S", "hse06_gap_eV": 0.3, "r2scan_rvv10_gap_without_spin_orbit_coupling_eV": 0.59, "spin_orbit_coupling_included": true, "bare_ionisation_energy_eV": 4.56, "bare_electron_affinity_eV": 4.26}, "film": {"formula": "InNbO4", "space_group": "P2/c", "lattice_lengths_A": [4.849, 5.783, 5.146], "face": "(110)", "cells_in_the_ending": 1, "outer_planes_before_relaxing": "InNbO₂, O₂ at 0.8 Å, O₂ at 2.0 Å, InNbO₂ at 2.7 Å", "on_the_relaxed_bare_face": "each element's outermost atom lies at a depth of 0.0 Å for O, 0.7 Å for In and 0.8 Å for Nb", "note": "The lattice lengths are the unstrained crystal's, and the bare levels the strained film's.", "hse06_gap_eV": 4.83, "r2scan_rvv10_gap_without_spin_orbit_coupling_eV": 3.82, "spin_orbit_coupling_included": true, "bare_ionisation_energy_eV": 8.22, "bare_electron_affinity_eV": 3.39}, "fit": "2 cells of InNbO₄(110) on 3 of PbS(110), with [1-10] along [1-1-2], in 75.0 Å² and 186 atoms; the film is strained by +0.1% and −3.6% in the plane and +2.2% along its normal", "values": {"valence_offset_eV": -3.25, "conduction_offset_eV": 1.28, "work_of_separation_J_per_m2": 0.62, "shortest_distance_across_A": 2.36, "interface_dipole_eV": 0.41, "alignment": "straddling (type I), with the lower conduction edge in PbS and the higher valence edge in PbS"}, "standard_errors": {}, "definitions": {"valence_offset_eV": "The film's valence edge less the substrate's.", "conduction_offset_eV": "The film's conduction edge less the substrate's.", "work_of_separation_J_per_m2": "The energy to part the interface into two relaxed slabs, with the film still strained.", "shortest_distance_across_A": "The shortest distance between an atom of the substrate and one of the film.", "interface_dipole_eV": "How far joining raises the film's levels against the substrate's, from where a common vacuum level puts them."}, "search": ["the learned potential PET-MAD, with D3's dispersion, relaxed 32 placings, and has a work of separation of 0.62 J/m² for this one", "PbS ends, before relaxing and in one cell of its face, in PbS, PbS at 2.1 Å", "InNbO₄ ends, before relaxing and in one cell of its face, in InNbO₂, O₂ at 0.8 Å, O₂ at 2.0 Å, InNbO₂ at 2.7 Å"], "other_endings": [], "bonding": "shortest distance across 2.36 Å (O–Pb, the film's atom first); contacts within 1.17 times their covalent radii and 0.7 Å of both atoms' shortest: O–Pb 2.7 per nm² at 2.36–2.48 Å, In–S 1.3 per nm² at 2.48 Å, Nb–S 1.3 per nm² at 2.72 Å, In–Pb 1.3 per nm² at 3.20 Å", "structure": {"cell_A": [[4.203, 5.944, 0.0], [-8.407, 5.944, 0.0], [0.0, 0.0, 56.0]], "symbols": "Pb S Pb S Pb S Pb S Pb S Pb S Pb S Pb S Pb S Pb S Pb S Pb S Pb S Pb S Pb S Pb S Pb S Pb S Pb S Pb S Pb S Pb S Pb S Pb S Pb S Pb S Pb S Pb S Pb S Pb S Pb S Pb S Pb S O O Nb In O O O O In Nb O O O O Nb In O O O O In Nb O O O O Nb In O O O O In Nb O O O O Nb In O O O O In Nb O O O O Nb In O O O O In Nb O O O O Nb In O O O O In Nb O O O O Nb In O O O O In Nb O O O O Nb In O O O O In Nb O O O O Nb In O O O O In Nb O O O O Nb In O O O O In Nb O O", "substrate_atoms": 66, "positions_from_the_learned_potential_A": [[-4.2, 6.17, 7.18], [-4.21, 8.83, 7.26], [-2.1, 8.96, 9.1], [-2.1, 5.98, 9.03], [-4.2, 6.03, 11.4], [-4.2, 8.81, 11.43], [-2.1, 8.92, 13.43], [-2.1, 5.94, 13.43], [-4.2, 5.94, 15.53], [-4.2, 8.92, 15.53], [-2.1, 8.92, 17.63], [-2.1, 5.94, 17.63], [-4.2, 5.94, 19.73], [-4.2, 8.92, 19.73], [-2.1, 8.92, 21.83], [-2.1, 5.94, 21.83], [-4.26, 6.0, 23.94], [-4.34, 8.9, 23.93], [-2.06, 9.02, 26.06], [-2.06, 5.98, 25.98], [-4.21, 5.95, 28.0], [-4.13, 8.84, 27.98], [0.0, 0.22, 7.18], [-0.0, 2.88, 7.26], [2.1, 3.02, 9.1], [-6.3, 5.98, 9.03], [-0.0, 0.08, 11.4], [0.0, 2.87, 11.43], [2.1, 2.97, 13.43], [-6.3, 5.94, 13.43], [0.0, 0.0, 15.53], [-0.0, 2.97, 15.53], [-6.3, 8.92, 17.63], [-6.3, 5.94, 17.63], [0.0, 0.0, 19.73], [-0.0, 2.97, 19.73], [2.1, 2.97, 21.83], [-6.3, 5.94, 21.83], [4.17, 5.96, 23.96], [0.06, 2.91, 23.85], [2.01, 2.94, 26.17], [-6.24, 6.0, 26.13], [3.8, 6.16, 28.66], [-0.24, 2.84, 28.26], [0.0, 6.17, 7.18], [-0.0, 8.83, 7.26], [-2.1, 3.02, 9.1], [2.1, 5.98, 9.03], [-0.0, 6.03, 11.4], [0.0, 8.81, 11.43], [-2.1, 2.97, 13.43], [2.1, 5.94, 13.43], [-0.0, 5.94, 15.53], [-4.2, 2.97, 15.53], [-2.1, 2.97, 17.63], [2.1, 5.94, 17.63], [-0.0, 5.94, 19.73], [-4.2, 2.97, 19.73], [-2.1, 2.97, 21.83], [2.1, 5.94, 21.83], [-0.01, 5.95, 23.89], [0.0, 8.88, 23.82], [-2.13, 2.94, 26.09], [2.05, 5.93, 26.14], [-0.09, 6.17, 27.88], [-0.01, 8.86, 27.87], [-4.05, 4.64, 48.77], [-1.34, 7.48, 48.82], [-0.37, 8.9, 48.04], [-2.74, 6.1, 48.13], [-7.14, 5.29, 47.65], [-3.88, 7.7, 47.51], [-1.25, 9.18, 46.41], [-2.12, 5.23, 46.31], [-6.48, 4.99, 45.7], [-4.44, 7.98, 45.8], [-4.08, 9.81, 45.49], [-4.69, 5.95, 45.46], [-2.87, 7.36, 44.66], [-3.43, 3.47, 44.58], [-3.16, 5.32, 44.32], [-1.03, 8.22, 44.34], [-5.5, 8.14, 43.85], [-1.92, 10.06, 43.69], [-3.85, 5.64, 42.62], [-0.31, 7.59, 42.46], [-4.75, 7.49, 41.98], [-2.64, 10.42, 42.0], [-6.53, 6.31, 41.72], [-2.91, 8.38, 41.68], [-5.32, 3.84, 40.83], [-1.7, 5.9, 40.79], [-1.38, 7.74, 40.52], [-3.48, 4.72, 40.54], [-3.71, 10.57, 40.06], [-4.37, 6.58, 39.9], [-2.08, 8.06, 38.82], [-2.74, 4.07, 38.66], [-2.97, 9.91, 38.18], [-5.07, 6.9, 38.2], [-4.75, 8.74, 37.93], [-5.33, 4.86, 37.89], [-3.54, 6.26, 37.04], [0.08, 8.33, 37.0], [-3.8, 4.22, 36.72], [-1.7, 7.15, 36.74], [-6.13, 7.05, 36.26], [-2.59, 9.0, 36.1], [-4.51, 4.52, 35.03], [-0.96, 6.49, 34.88], [-5.41, 6.37, 34.43], [-3.27, 9.33, 34.4], [-7.25, 5.24, 34.1], [-3.58, 7.3, 34.1], [-1.77, 8.72, 33.27], [-2.33, 4.84, 33.21], [-2.1, 6.69, 32.88], [-4.08, 3.59, 32.98], [-4.32, 9.4, 32.35], [-5.03, 5.42, 32.49], [-2.73, 7.02, 31.21], [-3.34, 3.34, 31.02], [-3.78, 8.63, 30.43], [-6.14, 5.68, 31.01], [-5.28, 6.94, 29.98], [-2.14, 10.03, 30.16], [0.15, 1.67, 48.77], [2.87, 4.5, 48.82], [3.83, 5.93, 48.04], [1.47, 3.12, 48.13], [-2.94, 2.32, 47.65], [0.32, 4.73, 47.51], [2.96, 6.21, 46.41], [-6.32, 8.2, 46.31], [-2.28, 2.02, 45.7], [-0.24, 5.01, 45.8], [0.12, 6.84, 45.49], [-0.48, 2.98, 45.46], [1.33, 4.39, 44.66], [-7.64, 6.44, 44.58], [1.05, 2.35, 44.32], [3.18, 5.25, 44.34], [-1.29, 5.16, 43.85], [2.28, 7.09, 43.69], [0.35, 2.66, 42.62], [-4.51, 10.56, 42.46], [-0.54, 4.52, 41.98], [1.56, 7.44, 42.0], [-2.32, 3.34, 41.72], [1.3, 5.41, 41.68], [-1.11, 0.87, 40.83], [-5.9, 8.87, 40.79], [2.83, 4.77, 40.52], [0.73, 1.75, 40.54], [0.5, 7.59, 40.06], [-0.17, 3.61, 39.9], [2.13, 5.09, 38.82], [-6.94, 7.04, 38.66], [1.23, 6.94, 38.18], [-0.86, 3.92, 38.2], [-0.55, 5.77, 37.93], [-1.13, 1.89, 37.89], [0.66, 3.29, 37.04], [-4.12, 11.3, 37.0], [0.4, 1.25, 36.72], [2.5, 4.18, 36.74], [-1.93, 4.07, 36.26], [1.61, 6.03, 36.1], [-0.3, 1.62, 35.01], [-5.18, 9.51, 34.8], [-1.18, 3.5, 34.4], [0.88, 6.36, 34.42], [-2.91, 2.25, 34.16], [0.67, 4.31, 34.01], [2.31, 5.77, 33.05], [-6.53, 7.69, 33.09], [2.22, 3.6, 32.89], [-0.06, 0.76, 33.04], [-0.18, 6.7, 32.51], [-0.86, 2.58, 32.22], [1.71, 3.9, 31.15], [-7.93, 6.21, 31.08], [0.83, 5.77, 31.0], [-1.61, 3.05, 30.59], [-0.94, 4.79, 30.39], [2.07, 7.02, 29.92]], "relaxed_positions_A": [[-4.2, 6.17, 7.18], [-4.21, 8.83, 7.26], [-2.1, 8.96, 9.1], [-2.1, 5.98, 9.03], [-4.2, 6.03, 11.4], [-4.2, 8.81, 11.43], [-2.1, 8.92, 13.43], [-2.1, 5.94, 13.43], [-4.2, 5.94, 15.53], [-4.2, 8.92, 15.53], [-2.1, 8.92, 17.63], [-2.1, 5.94, 17.63], [-4.2, 5.94, 19.73], [-4.2, 8.92, 19.73], [-2.1, 8.92, 21.83], [-2.1, 5.94, 21.83], [-4.26, 6.02, 23.89], [-4.34, 8.9, 23.94], [-2.06, 9.06, 26.04], [-2.03, 5.98, 25.96], [-4.19, 5.99, 27.97], [-4.14, 8.88, 27.99], [0.0, 0.22, 7.18], [-0.0, 2.88, 7.26], [2.1, 3.02, 9.1], [-6.3, 5.98, 9.03], [-0.0, 0.08, 11.4], [0.0, 2.87, 11.43], [2.1, 2.97, 13.43], [-6.3, 5.94, 13.43], [0.0, 0.0, 15.53], [0.0, 2.97, 15.53], [-6.3, 8.92, 17.63], [-6.3, 5.94, 17.63], [0.0, 0.0, 19.73], [0.0, 2.97, 19.73], [2.1, 2.97, 21.83], [-6.3, 5.94, 21.83], [4.18, 5.98, 23.91], [0.05, 2.92, 23.88], [2.01, 2.97, 26.14], [-6.26, 6.01, 26.15], [3.82, 6.17, 28.55], [-0.23, 2.86, 28.26], [0.0, 6.17, 7.18], [-0.0, 8.83, 7.26], [-2.1, 3.02, 9.1], [2.1, 5.98, 9.03], [-0.0, 6.03, 11.4], [0.0, 8.81, 11.43], [-2.1, 2.97, 13.43], [2.1, 5.94, 13.43], [0.0, 5.94, 15.53], [-4.2, 2.97, 15.53], [-2.1, 2.97, 17.63], [2.1, 5.94, 17.63], [0.0, 5.94, 19.73], [-4.2, 2.97, 19.73], [-2.1, 2.97, 21.83], [2.1, 5.94, 21.83], [-0.01, 5.98, 23.85], [0.0, 8.89, 23.84], [-2.12, 2.99, 26.08], [2.05, 5.94, 26.15], [-0.1, 6.22, 27.85], [-0.01, 8.9, 27.86], [-4.05, 4.63, 48.79], [-1.33, 7.47, 48.84], [-0.37, 8.9, 48.06], [-2.73, 6.09, 48.15], [-7.14, 5.28, 47.67], [-3.88, 7.69, 47.53], [-1.24, 9.17, 46.43], [-2.12, 5.22, 46.33], [-6.48, 4.98, 45.72], [-4.44, 7.97, 45.82], [-4.08, 9.8, 45.51], [-4.68, 5.94, 45.49], [-2.87, 7.35, 44.68], [-3.43, 3.46, 44.6], [-3.15, 5.31, 44.34], [-1.02, 8.21, 44.36], [-5.49, 8.13, 43.87], [-1.92, 10.06, 43.71], [-3.85, 5.63, 42.64], [-0.31, 7.58, 42.48], [-4.74, 7.48, 42.0], [-2.64, 10.41, 42.02], [-6.52, 6.31, 41.75], [-2.9, 8.37, 41.7], [-5.31, 3.83, 40.86], [-1.7, 5.89, 40.81], [-1.38, 7.74, 40.54], [-3.47, 4.72, 40.56], [-3.7, 10.56, 40.08], [-4.37, 6.57, 39.92], [-2.07, 8.05, 38.84], [-2.74, 4.06, 38.68], [-2.97, 9.91, 38.2], [-5.06, 6.89, 38.22], [-4.75, 8.73, 37.95], [-5.33, 4.85, 37.91], [-3.54, 6.25, 37.06], [0.08, 8.32, 37.02], [-3.8, 4.22, 36.74], [-1.7, 7.14, 36.76], [-6.13, 7.04, 36.28], [-2.59, 9.0, 36.12], [-4.51, 4.52, 35.06], [-0.96, 6.47, 34.9], [-5.41, 6.37, 34.42], [-3.27, 9.32, 34.41], [-7.25, 5.23, 34.14], [-3.57, 7.28, 34.12], [-1.76, 8.71, 33.29], [-2.35, 4.83, 33.23], [-2.1, 6.68, 32.89], [-4.09, 3.58, 32.98], [-4.33, 9.39, 32.39], [-5.03, 5.42, 32.5], [-2.73, 7.04, 31.24], [-3.36, 3.26, 31.04], [-3.79, 8.64, 30.43], [-6.13, 5.66, 30.99], [-5.27, 6.94, 29.98], [-2.1, 9.99, 30.18], [0.15, 1.66, 48.79], [2.87, 4.5, 48.84], [3.83, 5.92, 48.06], [1.47, 3.12, 48.15], [-2.93, 2.31, 47.67], [0.32, 4.72, 47.53], [2.96, 6.2, 46.43], [-6.32, 8.19, 46.33], [-2.28, 2.01, 45.72], [-0.24, 5.0, 45.82], [0.12, 6.83, 45.51], [-0.48, 2.97, 45.49], [1.33, 4.38, 44.68], [-7.63, 6.43, 44.6], [1.05, 2.34, 44.34], [3.18, 5.24, 44.36], [-1.29, 5.16, 43.87], [2.28, 7.08, 43.71], [0.35, 2.66, 42.64], [-4.51, 10.56, 42.48], [-0.54, 4.51, 42.0], [1.57, 7.44, 42.02], [-2.32, 3.33, 41.75], [1.3, 5.4, 41.7], [-1.11, 0.86, 40.86], [-5.9, 8.87, 40.81], [2.83, 4.76, 40.54], [0.73, 1.74, 40.56], [0.5, 7.59, 40.08], [-0.17, 3.6, 39.92], [2.13, 5.08, 38.84], [-6.94, 7.04, 38.68], [1.24, 6.94, 38.2], [-0.86, 3.92, 38.22], [-0.54, 5.76, 37.95], [-1.13, 1.88, 37.91], [0.67, 3.28, 37.06], [-4.12, 11.29, 37.02], [0.4, 1.24, 36.74], [2.51, 4.17, 36.76], [-1.93, 4.07, 36.28], [1.61, 6.02, 36.12], [-0.3, 1.61, 35.04], [-5.17, 9.48, 34.84], [-1.2, 3.49, 34.4], [0.88, 6.34, 34.43], [-2.93, 2.25, 34.18], [0.66, 4.3, 34.06], [2.34, 5.75, 33.13], [-6.53, 7.71, 33.12], [2.22, 3.62, 32.9], [-0.04, 0.75, 33.05], [-0.17, 6.64, 32.51], [-0.86, 2.57, 32.25], [1.69, 3.95, 31.18], [-7.91, 6.16, 31.11], [0.77, 5.78, 30.89], [-1.62, 3.01, 30.6], [-1.0, 4.76, 30.41], [2.11, 7.01, 29.94]], "largest_force_eV_per_A": 0.036}, "notes_on_the_results": {"warnings": ["Spin–orbit coupling may close or invert PbS's gap, so its edges may be out by a few tenths of an eV.", "The comparison with measurements had no search of the whole zone, and took every spin–orbit shift from r²SCAN, so it doesn't test how the edges of PbS and InNbO₄ are found here."]}, "run_times": ["structure search with the learned potential PET-MAD and D3 (186 atoms): 438 s on 16 vCPUs (Intel Xeon).", "r²SCAN+rVV10 potentials and edges of a bulk crystal in our DFT code, 2 runs (2 to 12 atoms): 5 to 7 s each on 16 vCPUs (AMD EPYC).", "HSE06 band edges of a bulk crystal in our DFT code, 2 runs (2 to 12 atoms): 8 to 10 s each on 16 vCPUs (AMD EPYC).", "r²SCAN+rVV10 relaxation of a slab in our DFT code, 3 runs (66 to 186 atoms): 41 to 627 s each on 16 vCPUs (AMD EPYC, Intel Xeon).", "r²SCAN+rVV10 single point of a slab in our DFT code, 3 runs (66 to 186 atoms): 44 to 154 s each on 16 vCPUs (AMD EPYC, Intel Xeon).", "HSE06 band edges of PbS, at listed points and over the zone, in our DFT code (2 atoms): 9 s on 16 vCPUs (AMD EPYC).", "HSE06 band edges of PbS over the zone, without and with spin–orbit coupling, each started from r²SCAN, in our DFT code (2 atoms): 54 s on 16 vCPUs (Intel Xeon).", "HSE06 band edges of InNbO₄, at listed points and over the zone, in our DFT code (12 atoms): 20 s on 16 vCPUs (Intel Xeon)."]}